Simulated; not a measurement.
{"material": "P-4m2 AlInAs₂(001) [zincblende (100)] on C2/m Al₂O₃(100)", "family": "junctions of semiconductors and insulators", "design": {"substrate": "Al2O3 C2/m", "film": "AlInAs2", "fit": 1}, "method": "One abrupt interface between two stoichiometric slabs in vacuum, at 0 K, with the film strained to the substrate. Indices are on the axes of each space group's standard setting. Each crystal was relaxed beforehand in r²SCAN+rVV10 in VASP. The learned potential PET-MAD ranked its faces and endings, and with D3 chose the arrangement, and but for magnetic metals and some other magnets set the film's thinning and inner displacements and each slab's far face, which DFT holds as they are. r²SCAN+rVV10 in our DFT code (PAW, 480 eV, dipole correction) relaxed up to 6 Å on each side of the interface, and the same atoms of each slab alone, for up to three pairs of endings. The values are those of the pair with the highest work of separation less the cost of its two cuts, which is the potential's less what the bare slabs gain in DFT. Band edges are those of the unstrained bulk crystals in HSE06, plus any spin–orbit shift from r²SCAN in VASP, lined up by the atoms' potentials in each slab's middle, and followed to the interface along any field there.", "check_against_measurements": {"summary": "The valence offsets were compared with published measurements on 103 pairs, whatever face was measured, and the conduction offsets on 40, many of them derived from measured gaps. They were 0.91 and 0.93 eV off (root mean square). Half of the valence offsets were within 0.38 eV, but 19 missed by over 1 eV, and the worst by 3.9 eV. Sorted afterwards, those with a face that is said to be made neutral by a partly filled plane, or with a warning of a field, did no better than predicting no change, and those with a gap of over 6 eV were about 1.2 eV off. The work and the dipole are unchecked. About a fifth of the library was added after this comparison: most of its magnets, ordered alloys and semimetals, every crystal of over 24 atoms, and those with Pr, Nd or a noble gas.", "properties": {"valence offset": {"bar": "missed, with a mean error in a change of 0.92 eV, against a bar of 0.35 and 1.76 for predicting no change", "least_change_taken_as_resolved": "0.95 eV"}, "conduction offset": {"bar": "missed, with a mean error in a change of 0.70 eV, against a bar of 0.35 and 1.42 for predicting no change", "least_change_taken_as_resolved": "0.95 eV"}}}, "warnings": ["Under this face, AlInAs₂'s ordered cell has planes with unlike shares of In and Al, where a random alloy's are alike. So its bare levels and the values belong to this ordering and ending, and needn't be the alloy's.", "AlInAs₂ is a small ordered cell, which stands for a crystal whose mixed atoms are usually disordered. Its gap and band edges may differ from a random one's by a few tenths of an eV.", "Nothing tests how far the two crystals would react in time, or whether this interface could be grown. Other faces, endings or oxygen contents can give very different values."], "caution": "Some of these results are doubtful; see the notes after them.", "substrate": {"formula": "Al2O3", "space_group": "C2/m", "lattice_lengths_A": [11.754, 2.903, 5.61], "face": "(100)", "cells_in_the_ending": 1, "outer_planes_before_relaxing": "AlO₂, Al at 0.9 Å, O₂ at 2.0 Å", "on_the_relaxed_bare_face": "each element's outermost atom lies at a depth of 0.0 Å for O and 0.3 Å for Al", "hse06_gap_eV": 6.64, "r2scan_rvv10_gap_without_spin_orbit_coupling_eV": 5.57, "spin_orbit_coupling_included": false, "bare_ionisation_energy_eV": 7.94, "bare_electron_affinity_eV": 1.3}, "film": {"formula": "AlInAs2", "space_group": "P-4m2", "lattice_lengths_A": [4.14, 4.14, 5.898], "face": "(001)", "cells_in_the_ending": 2, "outer_planes_before_relaxing": "In, As₂ at 1.6 Å, Al₂ at 2.9 Å", "on_the_relaxed_bare_face": "each element's outermost atom lies at a depth of 0.0 Å for In, 0.3 Å for As and 1.8 Å for Al", "note": "The lattice lengths are the unstrained crystal's, and the bare levels the strained film's.", "hse06_gap_eV": 1.4, "r2scan_rvv10_gap_without_spin_orbit_coupling_eV": 1.22, "spin_orbit_coupling_included": true, "bare_ionisation_energy_eV": 4.73, "bare_electron_affinity_eV": 3.34}, "fit": "2 cells of AlInAs₂(001) on 2 of Al₂O₃(100), with [110] along [001], in 32.6 Å² and 112 atoms; the film is strained by −0.8% and −4.2% in the plane and +2.8% along its normal", "values": {"valence_offset_eV": 3.75, "conduction_offset_eV": -1.49, "work_of_separation_J_per_m2": 0.5, "shortest_distance_across_A": 2.41, "interface_dipole_eV": 0.55, "alignment": "straddling (type I), with the lower conduction edge in AlInAs₂ and the higher valence edge in AlInAs₂"}, "standard_errors": {}, "definitions": {"valence_offset_eV": "The film's valence edge less the substrate's.", "conduction_offset_eV": "The film's conduction edge less the substrate's.", "work_of_separation_J_per_m2": "The energy to part the interface into two relaxed slabs, with the film still strained.", "shortest_distance_across_A": "The shortest distance between an atom of the substrate and one of the film.", "interface_dipole_eV": "How far joining raises the film's levels against the substrate's, from where a common vacuum level puts them."}, "search": ["the learned potential PET-MAD, with D3's dispersion, relaxed 32 placings, and has a work of separation of 0.51 J/m² for this one", "Al₂O₃ ends, before relaxing and in one cell of its face, in AlO₂, Al at 0.9 Å, O₂ at 2.0 Å", "AlInAs₂(001) is made neutral by a partly filled outer plane, and ends, before relaxing and in 2 cells of its face, in In, As₂ at 1.6 Å, Al₂ at 2.9 Å", "AlInAs₂'s indices are on its ordered cell's axes, and its (001) is the (100) face of its parent zincblende"], "other_endings": [], "bonding": "shortest distance across 2.41 Å (In–O, the film's atom first); contacts within 1.17 times their covalent radii and 0.7 Å of both atoms' shortest: In–O 3.1 per nm² at 2.41 Å", "structure": {"cell_A": [[0.0, 5.61, 0.0], [-5.806, 0.0, 0.0], [0.0, 0.0, 60.48]], "symbols": "O O Al Al O O Al Al O O O O Al Al O O Al Al O O O O Al Al O O Al Al O O O O Al Al O O Al Al O O O O Al Al O O Al Al O O O O Al Al O O Al Al O O O O Al Al O O Al Al O O O O Al Al O O Al Al O O In As As Al Al As As In In As As Al Al As As In In As As Al Al As As In In As As Al Al As As In", "substrate_atoms": 80, "positions_from_the_learned_potential_A": [[-1.45, 1.14, 7.6], [-1.45, 4.31, 7.62], [-2.9, 5.53, 7.85], [-1.45, 2.72, 8.43], [-2.9, 2.7, 9.45], [-2.9, 5.56, 9.67], [-1.45, 5.52, 10.64], [-2.9, 2.8, 11.33], [-1.45, 3.97, 11.42], [-1.45, 1.45, 11.53], [-2.9, 2.64, 13.28], [-0.0, 0.11, 13.4], [-1.45, 1.28, 13.45], [-2.9, 4.16, 14.21], [-1.45, 4.11, 15.2], [-1.45, 1.41, 15.31], [-2.9, 1.36, 16.29], [-1.45, 4.23, 17.05], [-2.9, 5.41, 17.1], [-0.0, 2.88, 17.22], [-1.45, 4.06, 18.98], [-1.45, 1.53, 19.11], [-2.9, 2.71, 19.15], [-1.45, 5.59, 19.92], [-2.9, 5.54, 20.9], [-2.9, 2.83, 21.01], [-1.45, 2.78, 21.99], [-2.9, 0.05, 22.76], [-1.45, 1.23, 22.8], [-1.45, 4.31, 22.93], [-2.91, 5.48, 24.68], [-5.8, 2.97, 24.81], [-1.45, 4.14, 24.85], [-2.92, 1.41, 25.57], [-1.46, 1.37, 26.54], [-1.45, 4.25, 26.74], [-0.0, 4.25, 27.74], [-1.42, 1.45, 28.33], [-0.01, 2.66, 28.52], [-0.02, 0.2, 28.6], [-4.35, 1.14, 7.6], [-4.35, 4.31, 7.62], [-5.81, 5.53, 7.85], [-4.35, 2.72, 8.43], [-5.81, 2.7, 9.45], [-5.8, 5.56, 9.67], [-4.35, 5.52, 10.64], [-5.8, 2.8, 11.33], [-4.35, 3.97, 11.42], [-4.35, 1.45, 11.53], [-5.81, 2.64, 13.28], [-2.9, 0.11, 13.4], [-4.35, 1.28, 13.45], [0.0, 4.16, 14.21], [-4.35, 4.11, 15.2], [-4.35, 1.41, 15.31], [0.0, 1.36, 16.29], [-4.35, 4.23, 17.05], [0.0, 5.41, 17.1], [-2.9, 2.88, 17.22], [-4.35, 4.06, 18.98], [-4.35, 1.53, 19.11], [0.0, 2.71, 19.15], [-4.35, 5.59, 19.92], [0.0, 5.54, 20.9], [0.0, 2.83, 21.01], [-4.35, 2.78, 21.99], [0.0, 0.05, 22.76], [-4.35, 1.23, 22.8], [-4.35, 4.31, 22.93], [-5.8, 5.49, 24.69], [-2.91, 2.97, 24.81], [-4.36, 4.15, 24.85], [-5.79, 1.41, 25.59], [-4.34, 1.36, 26.59], [-4.35, 4.26, 26.75], [-2.9, 4.18, 27.72], [-4.39, 1.44, 28.45], [-2.9, 2.61, 28.56], [-2.87, 0.11, 28.7], [-5.77, 2.5, 52.88], [-1.72, 0.78, 52.62], [-4.01, 4.22, 52.63], [-2.87, 2.5, 51.18], [-5.77, 5.3, 51.16], [-1.41, 3.88, 49.75], [-4.33, 1.11, 49.75], [-5.77, 2.49, 48.12], [-2.87, 5.3, 48.12], [-1.42, 1.09, 46.47], [-4.32, 3.89, 46.47], [-2.87, 2.49, 45.09], [-5.77, 5.3, 45.09], [-1.42, 3.9, 43.7], [-4.32, 1.09, 43.7], [-5.77, 2.49, 42.06], [-2.87, 5.3, 42.06], [-1.42, 1.09, 40.41], [-4.32, 3.89, 40.41], [-2.87, 2.49, 39.02], [-5.77, 5.3, 39.02], [-1.42, 3.9, 37.64], [-4.32, 1.09, 37.64], [-5.77, 2.49, 35.99], [-2.87, 5.3, 35.99], [-1.42, 1.07, 34.37], [-4.32, 3.92, 34.36], [-2.87, 2.49, 32.98], [-5.78, 5.3, 32.93], [-1.12, 3.56, 31.57], [-4.57, 1.39, 31.51], [-2.86, 5.25, 31.0]], "relaxed_positions_A": [[-1.45, 1.14, 7.6], [-1.45, 4.31, 7.62], [-2.9, 5.53, 7.85], [-1.45, 2.72, 8.43], [-2.9, 2.7, 9.45], [-2.9, 5.56, 9.67], [-1.45, 5.52, 10.64], [-2.9, 2.8, 11.33], [-1.45, 3.97, 11.42], [-1.45, 1.45, 11.53], [-2.9, 2.64, 13.28], [0.0, 0.11, 13.4], [-1.45, 1.28, 13.45], [-2.9, 4.16, 14.21], [-1.45, 4.11, 15.2], [-1.45, 1.41, 15.31], [-2.9, 1.36, 16.29], [-1.45, 4.23, 17.05], [-2.9, 5.41, 17.1], [0.0, 2.88, 17.22], [-1.45, 4.06, 18.98], [-1.45, 1.53, 19.11], [-2.9, 2.71, 19.15], [-1.45, 5.59, 19.92], [-2.9, 5.54, 20.9], [-2.9, 2.83, 21.01], [-1.45, 2.78, 21.99], [-2.9, 0.05, 22.76], [-1.45, 1.23, 22.8], [-1.45, 4.31, 22.93], [-2.91, 5.49, 24.68], [-5.8, 2.97, 24.81], [-1.45, 4.14, 24.86], [-2.92, 1.41, 25.59], [-1.46, 1.37, 26.54], [-1.45, 4.25, 26.73], [-0.01, 4.25, 27.75], [-1.43, 1.44, 28.35], [-0.01, 2.66, 28.52], [-0.03, 0.2, 28.6], [-4.35, 1.14, 7.6], [-4.35, 4.31, 7.62], [-5.81, 5.53, 7.85], [-4.35, 2.72, 8.43], [-5.81, 2.7, 9.45], [-5.8, 5.56, 9.67], [-4.35, 5.52, 10.64], [-5.8, 2.8, 11.33], [-4.35, 3.97, 11.42], [-4.35, 1.45, 11.53], [-5.81, 2.64, 13.28], [-2.9, 0.11, 13.4], [-4.35, 1.28, 13.45], [0.0, 4.16, 14.21], [-4.35, 4.11, 15.2], [-4.35, 1.41, 15.31], [0.0, 1.36, 16.29], [-4.35, 4.23, 17.05], [0.0, 5.41, 17.1], [-2.9, 2.88, 17.22], [-4.35, 4.06, 18.98], [-4.35, 1.53, 19.11], [0.0, 2.71, 19.15], [-4.35, 5.59, 19.92], [0.0, 5.54, 20.9], [0.0, 2.83, 21.01], [-4.35, 2.78, 21.99], [0.0, 0.05, 22.76], [-4.35, 1.23, 22.8], [-4.35, 4.31, 22.93], [-5.8, 5.49, 24.69], [-2.91, 2.97, 24.8], [-4.35, 4.14, 24.87], [-5.79, 1.41, 25.61], [-4.34, 1.36, 26.6], [-4.35, 4.26, 26.75], [-2.9, 4.19, 27.73], [-4.39, 1.44, 28.48], [-2.89, 2.62, 28.56], [-2.88, 0.13, 28.68], [-5.76, 2.5, 52.92], [-1.71, 0.78, 52.65], [-4.01, 4.22, 52.66], [-2.86, 2.5, 51.21], [-5.77, 5.3, 51.19], [-1.4, 3.88, 49.78], [-4.32, 1.11, 49.78], [-5.77, 2.49, 48.15], [-2.86, 5.3, 48.15], [-1.41, 1.09, 46.5], [-4.31, 3.89, 46.5], [-2.86, 2.49, 45.12], [-5.76, 5.3, 45.12], [-1.41, 3.89, 43.73], [-4.31, 1.09, 43.73], [-5.77, 2.49, 42.09], [-2.86, 5.3, 42.09], [-1.41, 1.09, 40.44], [-4.31, 3.89, 40.44], [-2.86, 2.49, 39.06], [-5.76, 5.3, 39.06], [-1.41, 3.89, 37.67], [-4.31, 1.09, 37.67], [-5.77, 2.49, 36.03], [-2.86, 5.3, 36.03], [-1.42, 1.07, 34.39], [-4.31, 3.92, 34.39], [-2.85, 2.5, 33.01], [-5.77, 5.3, 32.97], [-1.11, 3.56, 31.57], [-4.56, 1.38, 31.52], [-2.84, 5.25, 31.04]], "largest_force_eV_per_A": 0.02}, "notes_on_the_results": {"known_limit": "Our DFT code often warns that a k-mesh, which is shifted off Γ, lacks the crystal's symmetry. For 107 bulk crystals with that warning, the HSE06 gaps were within 0.1 eV of VASP's. Its effect on the slabs is untested. ", "warnings": ["AlInAs₂'s bare levels, and so the dipole, are those of its partly filled plane, and may be far from a real surface's. So may the line-up, where the crystals hardly bond.", "Alone, the slab of AlInAs₂ has rearranged, moving an atom of In by 1.2 Å, much as in the joined cell. Its bare levels are that slab's, and the work is measured against it."]}, "run_times": ["structure search with the learned potential PET-MAD and D3 (112 atoms): 178 s on 16 vCPUs (AMD EPYC).", "r²SCAN+rVV10 potentials and edges of a bulk crystal in our DFT code, 2 runs (4 to 10 atoms): 4 to 5 s each on 16 vCPUs (AMD EPYC, Intel Xeon).", "HSE06 band edges of a bulk crystal in our DFT code, 2 runs (4 to 10 atoms): 7 to 27 s each on 16 vCPUs (AMD EPYC, Intel Xeon).", "r²SCAN+rVV10 relaxation of a slab in our DFT code, 3 runs (32 to 112 atoms): 73 to 712 s each on 16 vCPUs (Intel Xeon).", "r²SCAN+rVV10 single point of a slab in our DFT code, 3 runs (32 to 112 atoms): 20 to 115 s each on 16 vCPUs (AMD EPYC, Intel Xeon)."]}